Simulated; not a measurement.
{"what": "One Kr atom of 50 eV hits bare monoclinic HfO₂(-111), along the normal, as an ion from a plasma would", "aimed_at": "a point 0.1 Å from the highest Hf atom", "series": "Other records change one of the energy, the projectile, the angle, the aim and the surface.", "method": "Born–Oppenheimer dynamics on r²SCAN forces from plane-wave PAW DFT in VASP, at a cutoff of 400 eV, with the PAW files O_GW_new, Hf_sv_GW and Kr_GW, the Γ point, Gaussian smearing of 0.08 eV and no dipole correction. Our script moved the atoms by velocity Verlet, with a varying time step. The slab was relaxed in r²SCAN, to forces of 0.03 eV/Å, and starts at rest, with no thermal or zero-point motion. The Kr arrives as a neutral atom with 50 eV far from the surface, and stands for an ion that has been neutralised on its way in. The atoms at the slab's back are on weak springs, with friction and a mass of at least 16 daltons, so that they take up the shock as a deep solid would. Atoms over 4.6 Å to the side of the first contact have a weaker friction, which takes up what would have spread sideways, unless the projectile has touched them or they're off their sites. Spin-polarised states are tried as atoms come loose. They're also tried every 70 steps while a bond is broken. If a trial's state is lower, and the atom or group that gains the moment is loose, that gets the difference back as motion, having been pulled back by too high a state. Otherwise the difference is lost. Whatever comes clear of the slab is taken out of the cell, and its energy is corrected for the rest of its way by calculating it and the slab apart. The run ends 60 fs after the last atom had 1 eV or was on its way out, or at a limit of time or steps. It goes on for up to 510 fs after the hardest collision while a halogen, or a projectile heavier than He, is driven in and most of the energy is potential, since it may then rebound. If a bond has changed, an atom other than H is over 2 Å from its place, or the slab has gained or lost an atom, it's then relaxed with its back held, which is a sudden quench.", "surface": "The slab was cut from the bulk crystal, with 3 trilayers, of which the lowest is held. Its back is bare and relaxed. For this impact it was thickened by 3.2 Å of its crystal. The cell is Hf₄₈O₉₆, over 131 Å², and 12.0 Å thick. Here only 27 atoms count as its back, and the rest are free.", "known_errors": "This is one trajectory, and no yield or mean. The first collision changes smoothly with the aim and the energy, but what leaves and what damage stays can change wholly with a shift of a few tenths of an Å, as a real surface's vibrations would bring. The surface is undamaged, where one under a plasma is soon disordered. The electrons stay in their ground state, so an ion's neutralisation energy and any heating of the electrons are left out. Along the part of its path that lies no more than 1 Å outside the slab, Lindhard and Scharff's formula puts the projectile's loss to them at 0.6 eV (1% of its energy), which is only a rough guide for so slow an atom, and ignores the slab's gap, which should lessen it. The usual cells' sizes and frictions were tested with the learned potential NEP89 and a ZBL repulsion, on 780 impacts of Ar at 25 to 75 eV on 13 surfaces, against cells of about 800 to 1,500 atoms, which for the amorphous ones were wider but no deeper. The projectile's fate was the same in 97%, and the energy that it kept differed by a mean 0.4% of the impact's. Where either cell lost an atom off its top, both lost as many in about 70%. The counts of broken bonds differed by 28% of their mean. This sort of impact hasn't been checked against measurements.", "depths": "Depths count down from the host's top, which is the highest atom of its own elements in the slab at rest, outside any loose molecule, and are negative above that. Bonds are judged by distance.", "first_atoms_near_the_line_of_flight_in_r²SCAN": [{"atom": "O", "depth_Å": 0.0, "off_the_line_by_Å": 1.69, "bonded_to": "2 Hf", "its_shortest_bond_Å": 1.97, "Bader_charge_e": -1.19}, {"atom": "Hf", "depth_Å": 0.9, "off_the_line_by_Å": 0.1, "bonded_to": "6 O", "its_shortest_bond_Å": 1.97, "Bader_charge_e": 2.62}, {"atom": "O", "depth_Å": 2.5, "off_the_line_by_Å": 1.15, "bonded_to": "3 Hf", "its_shortest_bond_Å": 2.0, "Bader_charge_e": -1.28}, {"atom": "O", "depth_Å": 2.18, "off_the_line_by_Å": 1.94, "bonded_to": "4 Hf", "its_shortest_bond_Å": 2.11, "Bader_charge_e": -1.36}], "outcome_in_r²SCAN": "The Kr is reflected, and keeps 9.03 eV (18.1% of its energy). Nothing else leaves within 467 fs. No bond is left broken or new.", "the_trajectory_in_r²SCAN": {"fs": 467, "steps": 186, "the_projectile's_greatest_depth_Å": -0.47, "its_closest_approaches_Å": {"Hf": 1.51, "O": 2.04}, "what_came_clear": [{"what": "Kr", "through": "the top", "clear_after_fs": 91, "kinetic_energy_far_away_eV": 9.03, "degrees_from_the_normal": 12, "turned_by_degrees": 168, "cost_of_the_rest_of_its_way_when_taken_out_eV": 0.04}], "greatest_kinetic_energy_of_one_of_the_slab's_atoms_eV": {"O": {"in_the_trajectory": 7.48, "from_a_head-on_collision_of_two_free_atoms": 26.92}, "Hf": {"in_the_trajectory": 33.7, "from_a_head-on_collision_of_two_free_atoms": 43.48}}, "where_the_energy_is_at_the_end_eV": {"the_motion_of_all_that_left": 9.03, "the_motion_of_all_that_stayed": 11.64, "potential_energy": 14.88, "taken_up_by_friction": 14.98, "lost_by_the_total's_error": -0.53}, "some_steps": {"columns": ["fs", "the projectile's depth, Å", "its kinetic energy, eV", "its nearest atom, Å", "the slab's kinetic energy, eV", "the potential energy, eV"], "rows": [[1.2, -3.62, 50.03, "O 4.00", 0.0, -0.03], [7.3, -2.97, 50.05, "O 3.42", 0.0, -0.05], [13.3, -2.32, 49.94, "O 2.87", 0.0, 0.06], [19.4, -1.67, 48.85, "O 2.40", 0.04, 1.1], [25.7, -1.03, 40.64, "Hf 1.93", 0.45, 8.81], [33.2, -0.5, 3.43, "Hf 1.51", 11.21, 35.7], [40.2, -0.57, 4.96, "Hf 1.94", 33.82, 11.19], [55.8, -1.21, 8.76, "O 2.65", 31.25, 10.29], [70.2, -1.86, 9.08, "O 3.30", 23.08, 18.1], [83.5, -2.45, 9.08, "O 3.64", 19.81, 21.36], [125.4, null, null, null, 13.76, 27.05], [459.2, null, null, null, 10.79, 16.14]]}}, "the_hardest_collision": {"about": "The step with the greatest force on the projectile, before anything had left. Its potential energy counts from the slab at rest and the projectile far away, and is a single point in each method on r²SCAN's structures.", "fs": 33.2, "depth_Å": -0.5, "nearest_atom": "Hf", "distance_Å": 1.51, "r²SCAN_force_eV_per_Å": 120.5, "the_projectile's_kinetic_energy_eV": 3.43, "potential_energy_eV": {"r²SCAN": 35.7, "r²SCAN+rVV10": 35.48, "PBEsol": 34.59, "RPBE": 36.62}, "the_methods'_spread": "2.03 eV, which is 4% of the impact's energy"}, "starting_structure": {"about": "36 atoms at and beneath the first contact, relaxed in r²SCAN. All places are in Cartesian Å, with x and y from the aim, and z from the host's top. The line of flight crosses x = y = 0 at z = -0.90.", "cell": [[11.87, 0.0, 0.0], [-4.945, 11.033, 0.0], [0.0, 0.0, 26.0]], "r²SCAN_gap_on_these_k-points_eV": 4.42, "atoms": ["O 1.43 -0.90 0.00", "O -4.18 2.77 0.00", "O -1.24 1.86 -0.44", "O 4.37 -1.82 -0.44", "O -1.31 -1.90 -0.56", "O 4.96 1.78 -0.56", "O -0.65 5.46 -0.56", "Hf -0.09 -0.03 -0.90", "O 1.19 1.65 -0.96", "O -5.07 -2.03 -0.96", "O 1.32 -3.39 -1.17", "O -4.29 0.29 -1.17", "O 1.98 3.97 -1.17", "Hf -0.04 3.39 -1.18", "Hf -0.70 -3.96 -1.18", "Hf 2.52 -1.72 -1.43", "Hf -3.09 1.96 -1.43", "Hf -3.16 -1.50 -1.48", "Hf 3.10 2.18 -1.48", "O 3.52 0.17 -1.97", "O -2.08 3.85 -1.97", "O -2.74 -3.51 -1.97", "O -1.94 0.07 -2.18", "O 3.67 -3.60 -2.18", "O 0.83 -0.79 -2.50", "O 0.01 3.03 -3.14", "O -0.65 -4.32 -3.14", "O 2.71 2.11 -3.54", "O -3.55 -1.57 -3.54", "O 2.85 -1.68 -3.76", "O -2.75 2.00 -3.76", "O -1.13 -1.82 -4.22", "Hf -2.24 0.02 -4.30", "Hf 0.82 -1.23 -4.49", "O -0.31 0.59 -4.62", "Hf 0.96 2.17 -4.77"]}, "run_times": ["r²SCAN relaxation in VASP (144 atoms): 2,528 s on 32 vCPUs (Intel Xeon).", "single points of a free atom or molecule in VASP, in several spin states (r²SCAN) (1 atoms): 33 s on 16 vCPUs (AMD EPYC).", "a leg of a r²SCAN trajectory in VASP, 4 runs (145 atoms): 3,533 to 7,356 s each on 32 vCPUs (AMD EPYC, Intel Xeon).", "single points in VASP (r²SCAN, r²SCAN+rVV10, PBEsol, RPBE), 2 runs (144 to 145 atoms): 645 to 798 s each on 32 vCPUs (AMD EPYC, Intel Xeon).", "single points of a free atom or molecule in VASP, in several spin states (r²SCAN, r²SCAN+rVV10, PBEsol, RPBE) (1 atoms): 46 s on 16 vCPUs (AMD EPYC).", "r²SCAN relaxation in VASP, after an impact (144 atoms): 2,552 s on 32 vCPUs (AMD EPYC).", "r²SCAN single point in VASP, with Bader's charges by critic2 (144 atoms): 340 s on 32 vCPUs (Intel Xeon)."]}